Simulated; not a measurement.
{"material": "amorphous Si₇₉Sr₂₁ oxynitride with 23% N", "family": "silicate, aluminate and oxynitride glasses", "design": {"Al": 0, "Mg": 0, "Sr": 21, "La": 0, "Y": 0, "Sc": 0, "Ta": 0, "Ti": 0, "nitrogen": 23}, "nominal_atomic_percent": {"Si": 30.32, "Sr": 8.06, "O": 47.45, "N": 14.17}, "method": "One small cell of this glass, which a learned potential quenched from the melt. r²SCAN in the DFT code relaxed the atoms without spin, in a cell whose volume the potential had set, and HSE06 was run on the result. A gap lies between a cell's highest filled and lowest empty levels at Γ, so tail and defect states count. The formation energy is from the elements' crystals and O₂ and N₂ molecules, with no correction. The quench is many orders of magnitude faster than any real melt's, and the glass has no hydrogen or pores, so a deposited film may be denser or lighter. This composition may crystallise, unmix or lose nitrogen when it is really melted.", "check_against_measurements": "None of these values has been checked against measurements.", "atoms_in_the_cell": {"N": 12, "O": 39, "Si": 25, "Sr": 7}, "shows_crystalline_order": false, "formation_energy_ev_per_atom": -2.526, "r2scan_gap_ev": 3.642, "hse06_gap_ev": 4.577, "relaxation": {"converged": true, "steps": 14, "energy_change_ev": -0.182, "largest_force_left_ev_per_angstrom": 0.039}, "structure_from_the_learned_potential": {"cubic_cell_side_angstrom": 10.508, "positions_angstrom": {"N": [[3.057, 2.717, 6.44], [7.057, 10.008, 5.686], [8.707, 0.76, 3.181], [9.796, 0.3, 9.176], [2.802, 9.0, 0.75], [0.566, 1.596, 2.915], [4.978, 0.406, 7.225], [5.732, 2.216, 5.765], [1.376, 6.948, 2.109], [9.738, 3.369, 4.537], [8.271, 8.59, 0.089], [9.351, 2.937, 7.576]], "O": [[8.256, 2.564, 10.045], [1.023, 6.234, 4.746], [1.277, 4.326, 7.84], [6.415, 6.836, 0.791], [6.891, 4.178, 0.684], [3.438, 0.544, 4.949], [4.306, 8.838, 8.831], [8.103, 7.191, 6.231], [1.882, 9.849, 8.803], [8.254, 1.43, 5.776], [2.146, 3.374, 1.88], [5.127, 4.964, 5.408], [4.28, 9.35, 3.156], [5.131, 0.061, 0.898], [5.78, 5.339, 2.872], [0.382, 8.497, 10.411], [7.594, 4.114, 5.798], [1.315, 1.236, 0.27], [3.29, 3.351, 9.198], [7.599, 6.547, 8.932], [3.509, 6.343, 3.881], [9.551, 8.24, 8.187], [2.46, 7.189, 9.047], [5.964, 7.339, 4.561], [2.103, 8.574, 4.288], [9.728, 5.714, 7.567], [1.336, 1.791, 8.24], [2.967, 0.835, 2.19], [3.697, 8.787, 6.102], [9.149, 3.42, 1.892], [8.083, 8.663, 4.154], [4.488, 5.156, 0.413], [10.145, 10.113, 4.848], [8.757, 5.773, 0.749], [5.847, 4.082, 7.822], [0.393, 9.487, 2.256], [5.969, 8.185, 7.016], [7.334, 1.15, 8.106], [10.012, 4.261, 9.867]], "Si": [[8.452, 10.377, 4.731], [1.218, 8.416, 1.327], [5.835, 5.332, 1.23], [8.759, 1.705, 8.727], [6.017, 3.838, 6.251], [8.817, 2.989, 5.896], [8.653, 6.934, 7.739], [10.374, 0.087, 3.267], [1.778, 1.834, 1.728], [5.079, 6.031, 4.184], [0.994, 0.654, 9.298], [3.44, 9.472, 4.585], [8.618, 4.023, 0.431], [6.959, 8.272, 5.556], [9.537, 2.413, 3.136], [6.624, 0.917, 6.585], [1.978, 7.007, 3.666], [4.158, 1.521, 6.119], [10.197, 4.267, 8.239], [4.764, 9.249, 7.31], [2.374, 3.029, 7.929], [2.821, 8.687, 9.557], [9.541, 9.104, 9.657], [3.825, 10.076, 1.664], [7.885, 6.975, 0.047]], "Sr": [[6.948, 9.462, 2.021], [2.045, 5.088, 0.223], [9.142, 5.98, 4.002], [1.262, 7.654, 6.859], [1.853, 3.722, 4.445], [4.965, 6.14, 8.67], [5.492, 2.391, 9.702]]}}, "structure_relaxed_by_dft": {"cubic_cell_side_angstrom": 10.508, "positions_angstrom": {"N": [[3.032, 2.692, 6.487], [7.056, 10.001, 5.725], [8.692, 0.789, 3.202], [9.772, 0.296, 9.194], [2.782, 8.985, 0.782], [0.553, 1.594, 2.935], [4.973, 0.382, 7.243], [5.687, 2.204, 5.798], [1.288, 6.947, 2.143], [9.708, 3.388, 4.534], [8.248, 8.608, 0.086], [9.333, 2.955, 7.58]], "O": [[8.315, 2.527, 10.085], [1.154, 6.157, 4.736], [1.274, 4.309, 7.883], [6.387, 6.82, 0.692], [6.93, 4.184, 0.653], [3.422, 0.533, 4.976], [4.277, 8.806, 8.835], [8.132, 7.226, 6.246], [1.889, 9.874, 8.841], [8.234, 1.452, 5.766], [2.116, 3.374, 1.901], [5.093, 4.922, 5.325], [4.299, 9.372, 3.168], [5.115, 0.038, 0.883], [5.87, 5.38, 2.836], [0.355, 8.528, 10.45], [7.545, 4.088, 5.861], [1.295, 1.25, 0.281], [3.215, 3.257, 9.261], [7.687, 6.499, 8.947], [3.586, 6.376, 3.742], [9.576, 8.231, 8.208], [2.402, 7.195, 9.062], [5.958, 7.345, 4.597], [2.125, 8.558, 4.28], [9.772, 5.728, 7.532], [1.251, 1.786, 8.242], [2.967, 0.843, 2.189], [3.726, 8.764, 6.1], [9.212, 3.47, 1.896], [8.071, 8.696, 4.131], [4.514, 5.096, 0.421], [10.107, 10.124, 4.872], [8.76, 5.817, 0.834], [5.731, 4.152, 7.8], [0.374, 9.483, 2.309], [5.99, 8.169, 7.054], [7.312, 1.184, 8.125], [9.966, 4.334, 9.854]], "Si": [[8.418, 10.396, 4.748], [1.193, 8.431, 1.352], [5.862, 5.324, 1.205], [8.751, 1.71, 8.725], [5.963, 3.839, 6.247], [8.781, 3.009, 5.894], [8.686, 6.93, 7.728], [10.345, 0.098, 3.299], [1.763, 1.83, 1.74], [5.128, 6.031, 4.147], [0.968, 0.659, 9.319], [3.456, 9.469, 4.597], [8.631, 4.012, 0.428], [6.997, 8.269, 5.542], [9.528, 2.418, 3.146], [6.608, 0.917, 6.602], [2.042, 6.989, 3.649], [4.138, 1.494, 6.161], [10.187, 4.283, 8.232], [4.779, 9.225, 7.33], [2.335, 2.986, 7.963], [2.796, 8.686, 9.576], [9.528, 9.117, 9.662], [3.822, 10.076, 1.674], [7.894, 6.989, 0.048]], "Sr": [[6.968, 9.557, 1.996], [2.094, 5.048, 0.197], [9.443, 5.938, 3.446], [1.262, 7.642, 6.824], [1.851, 3.602, 4.481], [5.037, 6.228, 8.71], [5.435, 2.434, 9.684]]}}, "run_times": ["a learned potential's quench at 7 K/ps in LAMMPS, 4 melts to a run, 4 runs (396 atoms): 3,442 to 4,117 s each on 4 vCPUs (AMD EPYC).", "a learned potential's quench of 6 small cells in LAMMPS (83 atoms): 273 s on 4 vCPUs (AMD EPYC).", "r²SCAN relaxation, 6 runs (76 to 83 atoms): 41 to 82 s each on 16 vCPUs (AMD EPYC, Intel Xeon).", "r²SCAN single point, 6 runs (76 to 83 atoms): 9 to 15 s each on 16 vCPUs (Intel Xeon).", "HSE06 single point, 6 runs (76 to 83 atoms): 10 to 40 s each on 16 vCPUs (AMD EPYC, Intel Xeon)."]}